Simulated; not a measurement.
{"material": "Pnma IrGe(001) on Pca2₁ HfO₂(100)", "family": "metals on semiconductors and insulators", "design": {"substrate": "HfO2 Pca2_1", "film": "IrGe", "fit": 1}, "method": "One abrupt interface between two stoichiometric slabs in vacuum, at 0 K, with the film strained to the substrate. Indices are on the axes of each space group's standard setting. Each crystal was relaxed beforehand in r²SCAN+rVV10 in VASP. The learned potential PET-MAD ranked its faces and endings, and with D3 chose the arrangement, and but for magnetic metals and some other magnets set the film's thinning and inner displacements and each slab's far face, which DFT holds as they are. r²SCAN+rVV10 in our DFT code (PAW, 480 eV, dipole correction) relaxed up to 6 Å on each side of the interface, and the same atoms of each slab alone, for up to three pairs of endings. The values are those of the pair with the highest work of separation less the cost of its two cuts, which is the potential's less what the bare slabs gain in DFT. Band edges are those of the unstrained bulk crystals in HSE06, plus any spin–orbit shift from r²SCAN in VASP, lined up by the atoms' potentials in each slab's middle, and followed to the interface along any field there.", "check_against_measurements": {"summary": "The barriers were compared with published measurements on 249 pairs, whatever face was measured and with a pair's two barriers related by its measured gap, and were 0.45 eV off for electrons and 0.53 for holes (root mean square), with the largest misses on wide gaps. Their differences between two substrates under one metal beat predicting none, though for electrons only narrowly without the gaps of over 5 eV, but those between two metals on one substrate didn't: they were 0.44 eV off against 0.38, though 70% of those measured at 0.2 eV or more had the right sign. The works were compared with those of 62 pairs, mostly from liquid drops on ceramics or glass and then raised by 28% (the median by which the solid metals' calculated surface energies exceed their liquids' measured surface tensions), and were 0.76 J/m² too high on average, most of all on nitrides, SiC and diamond, and their differences were worse than predicting none (1.04 against 0.54 J/m²). The dipole is unchecked. Where two metals' barriers were calculated to differ by 0.65 eV or more, the measured difference was typically a third of that, so a ranking of metals is the calculation's, and may not hold in real contacts. The 25 electron barriers that were calculated at 0.6 eV or less, with 1.5 eV or more for holes, were 0.5 eV too low on average. About a fifth of the library was added after this comparison: most of its magnets, ordered alloys and semimetals, every crystal of over 24 atoms, and those with Pr, Nd or a noble gas. Eleven electron barriers with those metals, seven of them Cr's, were then 0.77 eV off, or 0.43 without Cr on BN, which was 2.2 eV too low. Three more were stopped unfinished.", "properties": {"electron barrier": {"bar": "missed, with an error in a change of substrate of 0.63 eV, against a bar of 0.40 and 1.31 for predicting no change", "least_change_taken_as_resolved": "0.65 eV"}, "hole barrier": {"bar": "missed, with an error in a change of substrate of 0.80 eV, against a bar of 0.40 and 1.71 for predicting no change", "least_change_taken_as_resolved": "0.8 eV"}}, "failed": {"a barrier's change between two metals on one substrate": "an error of 0.44 eV, against a bar of 0.40 and 0.38 for predicting no change", "work of separation": "an error in a change of 1.04 J/m², against a bar of 0.45 and 0.54 for predicting no change"}}, "known_limit": "Against measurements of liquid metals on crystals with a gap, this method's works of separation did worse than predicting no change. They are those of ideal, clean faces, and can be many times the measured ones, above all on diamond, SiC and nitrides.", "warnings": ["Nothing tests how far the two crystals would react in time, or whether this interface could be grown. Other faces, endings or oxygen contents can give very different values."], "caution": "Some of these results are doubtful; see the notes after them.", "substrate": {"formula": "HfO2", "space_group": "Pca2_1", "lattice_lengths_A": [5.223, 5.015, 5.037], "face": "(100)", "cells_in_the_ending": 1, "outer_planes_before_relaxing": "O, O at 0.5 Å, Hf at 1.1 Å, Hf at 1.4 Å (the cut goes through a plane of O₂, and leaves it partly filled, with O)", "on_the_relaxed_bare_face": "each element's outermost atom lies at a depth of 0.0 Å for O and 1.0 Å for Hf", "hse06_gap_eV": 6.04, "r2scan_rvv10_gap_without_spin_orbit_coupling_eV": 4.95, "spin_orbit_coupling_included": true, "bare_ionisation_energy_eV": 8.79, "bare_electron_affinity_eV": 2.75}, "film": {"formula": "IrGe", "space_group": "Pnma", "lattice_lengths_A": [5.56, 3.551, 6.255], "face": "(001)", "cells_in_the_ending": 1, "outer_planes_before_relaxing": "Ge, Ir at 0.8 Å, Ir at 1.3 Å, Ge at 2.2 Å", "on_the_relaxed_bare_face": "each element's outermost atom lies at a depth of 0.0 Å for Ge and 0.9 Å for Ir", "note": "The lattice lengths are the unstrained crystal's, and the bare levels the strained film's.", "bare_work_function_eV": 4.73}, "fit": "4 cells of IrGe(001) on 3 of HfO₂(100), with [010] along [011], in 75.8 Å² and 190 atoms; the film is strained by +0.1% and −4.1% in the plane and +2.1% along its normal", "values": {"electron_barrier_eV": 1.85, "hole_barrier_eV": 4.19, "work_of_separation_J_per_m2": 1.05, "shortest_distance_across_A": 1.89, "interface_dipole_eV": 0.13}, "standard_errors": {}, "definitions": {"electron_barrier_eV": "The substrate's conduction edge less the Fermi level.", "hole_barrier_eV": "The Fermi level less the substrate's valence edge.", "work_of_separation_J_per_m2": "The energy to part the interface into two relaxed slabs, with the film still strained.", "shortest_distance_across_A": "The shortest distance between an atom of the substrate and one of the film.", "interface_dipole_eV": "How far joining raises the film's levels against the substrate's, from where a common vacuum level puts them."}, "search": ["the learned potential PET-MAD, with D3's dispersion, relaxed 32 placings, and has a work of separation of 1.13 J/m² for this one", "HfO₂ ends, before relaxing and in one cell of its face, in O, O at 0.5 Å, Hf at 1.1 Å, Hf at 1.4 Å (the cut goes through a plane of O₂, and leaves it partly filled, with O)", "IrGe ends, before relaxing and in one cell of its face, in Ge, Ir at 0.8 Å, Ir at 1.3 Å, Ge at 2.2 Å"], "other_endings": [], "bonding": "shortest distance across 1.89 Å (Ge–O, the film's atom first); contacts within 1.17 times their covalent radii and 0.7 Å of both atoms' shortest: Ge–O 5.3 per nm² at 1.89–1.95 Å, Ir–O 1.3 per nm² at 2.21 Å, Ir–Hf 4.0 per nm² at 2.77–3.58 Å", "structure": {"cell_A": [[5.015, 5.037, 0.0], [-10.029, 5.037, 0.0], [0.0, 0.0, 44.8]], "symbols": "O O Hf Hf O O O O Hf Hf O O O O Hf Hf O O O O Hf Hf O O O O Hf Hf O O O O Hf Hf O O O O Hf Hf O O O O Hf Hf O O O O Hf Hf O O O O Hf Hf O O O O Hf Hf O O O O Hf Hf O O O O Hf Hf O O O O Hf Hf O O O O Hf Hf O O O O Hf Hf O O O O Hf Hf O O O O Hf Hf O O O O Hf Hf O O O O Hf Hf O O O O Hf Hf O O Ge Ir Ir Ge Ge Ir Ir Ge Ge Ir Ir Ge Ge Ir Ir Ge Ge Ir Ir Ge Ge Ir Ir Ge Ge Ir Ir Ge Ge Ir Ir Ge Ge Ir Ir Ge Ge Ir Ir Ge Ge Ir Ir Ge Ge Ir Ir Ge Ge Ir Ir Ge Ge Ir Ir Ge Ge Ir Ir Ge Ge Ir Ir Ge", "substrate_atoms": 126, "positions_from_the_learned_potential_A": [[-5.0, 3.82, 7.03], [-2.55, 6.16, 7.22], [-3.81, 7.57, 7.97], [-1.22, 4.99, 8.15], [-2.29, 8.47, 8.84], [-4.93, 6.32, 9.09], [-4.91, 8.83, 9.62], [-2.28, 5.88, 9.96], [-1.2, 7.55, 10.56], [-3.84, 5.01, 10.88], [-2.84, 8.31, 11.46], [-0.18, 6.3, 11.88], [-5.21, 3.77, 12.18], [-2.87, 5.73, 12.67], [-3.85, 7.56, 13.19], [-1.17, 5.04, 13.53], [-2.15, 8.25, 14.05], [-4.81, 6.3, 14.59], [-4.81, 8.82, 14.74], [-2.15, 5.73, 15.28], [-1.17, 7.56, 15.8], [-3.85, 5.04, 16.14], [-2.87, 8.25, 16.66], [-0.2, 6.3, 17.2], [-5.22, 3.78, 17.36], [-2.87, 5.73, 17.89], [-3.85, 7.56, 18.41], [-1.17, 5.04, 18.75], [-2.15, 8.25, 19.27], [-4.85, 6.3, 19.81], [-4.83, 8.81, 20.05], [-2.21, 5.8, 20.49], [-1.18, 7.56, 21.02], [-3.82, 5.03, 21.41], [-2.84, 8.3, 22.0], [-0.22, 6.28, 22.27], [-5.16, 3.72, 22.74], [-2.87, 5.77, 23.22], [-3.8, 7.54, 23.75], [-1.74, 4.23, 23.89], [-1.98, 8.22, 24.53], [-4.92, 6.23, 24.89], [-5.0, 8.85, 7.03], [-7.57, 6.16, 7.22], [1.2, 2.53, 7.97], [-6.24, 4.99, 8.15], [2.72, 3.43, 8.84], [0.08, 1.29, 9.09], [0.11, 3.79, 9.62], [-7.29, 5.88, 9.96], [-6.21, 7.55, 10.56], [-8.85, 5.01, 10.88], [2.18, 3.27, 11.46], [-5.2, 6.3, 11.88], [-5.21, 8.81, 12.18], [-7.88, 5.73, 12.67], [1.17, 2.52, 13.19], [-6.18, 5.04, 13.53], [2.87, 3.21, 14.05], [0.2, 1.26, 14.59], [0.2, 3.78, 14.74], [-7.16, 5.73, 15.28], [-6.18, 7.56, 15.8], [-8.86, 5.04, 16.14], [2.15, 3.21, 16.66], [-5.22, 6.3, 17.2], [-5.22, 8.82, 17.36], [-7.88, 5.73, 17.89], [1.17, 2.52, 18.41], [-6.18, 5.04, 18.75], [2.87, 3.21, 19.27], [0.2, 1.24, 19.81], [0.22, 3.78, 19.99], [-7.2, 5.74, 20.57], [-6.2, 7.52, 21.01], [-8.88, 4.99, 21.38], [2.21, 3.26, 21.93], [-5.2, 6.31, 22.4], [-5.18, 8.85, 22.87], [-7.87, 5.77, 23.29], [1.2, 2.51, 23.58], [-6.16, 5.01, 23.93], [2.47, 3.71, 24.53], [-0.63, 2.24, 24.59], [0.01, 3.82, 7.03], [2.46, 6.16, 7.22], [-3.81, 2.53, 7.97], [3.79, 4.99, 8.15], [-2.29, 3.43, 8.84], [0.08, 6.32, 9.09], [-4.91, 3.79, 9.62], [2.74, 5.88, 9.96], [-1.2, 2.52, 10.56], [1.18, 5.01, 10.88], [-2.84, 3.27, 11.46], [-0.18, 1.26, 11.88], [-0.19, 3.77, 12.18], [2.15, 5.73, 12.67], [-3.85, 2.52, 13.19], [3.85, 5.04, 13.53], [-2.15, 3.21, 14.05], [0.2, 6.3, 14.59], [-4.81, 3.78, 14.74], [2.87, 5.73, 15.28], [-1.17, 2.52, 15.8], [1.17, 5.04, 16.14], [-2.87, 3.21, 16.66], [-0.2, 1.26, 17.2], [-0.2, 3.78, 17.36], [2.15, 5.73, 17.89], [-3.85, 2.52, 18.41], [3.85, 5.04, 18.75], [-2.15, 3.21, 19.27], [0.18, 6.3, 19.79], [-4.8, 3.78, 20.05], [2.84, 5.78, 20.55], [-1.15, 2.52, 20.99], [1.14, 5.06, 21.36], [-2.61, 3.44, 22.05], [-0.15, 1.21, 22.37], [-0.14, 3.76, 22.59], [2.07, 5.88, 23.27], [0.53, 6.97, 24.02], [3.84, 5.2, 24.03], [-3.19, 3.23, 24.84], [-0.55, 5.49, 24.91], [-3.0, 1.9, 37.77], [-0.36, 6.81, 37.03], [1.55, 4.9, 36.57], [3.93, 5.02, 35.71], [0.37, 6.07, 34.74], [-2.24, 1.14, 33.9], [-5.37, 9.33, 33.37], [2.23, 4.2, 32.53], [-2.95, 1.87, 31.54], [-0.35, 6.82, 30.65], [1.51, 4.94, 30.18], [3.87, 5.07, 29.32], [0.35, 6.22, 28.29], [2.66, 6.05, 27.47], [-5.15, 9.48, 26.63], [2.55, 3.87, 26.41], [-4.25, 8.2, 37.77], [-6.63, 8.07, 37.03], [-4.72, 6.16, 36.57], [-2.34, 6.28, 35.71], [-5.9, 7.33, 34.74], [-3.5, 7.44, 33.9], [-1.61, 5.55, 33.37], [-4.04, 5.46, 32.53], [-4.2, 8.16, 31.54], [-6.59, 8.11, 30.65], [-4.75, 6.19, 30.15], [-2.32, 6.18, 29.31], [-5.85, 7.33, 28.22], [-3.44, 7.62, 27.64], [-1.67, 5.53, 26.96], [-4.19, 5.66, 26.54], [-0.49, 4.42, 37.77], [-2.86, 4.29, 37.03], [-0.96, 2.38, 36.57], [1.42, 2.5, 35.71], [-2.14, 3.55, 34.74], [0.26, 3.66, 33.9], [-7.88, 6.81, 33.37], [-0.27, 1.68, 32.53], [-0.44, 4.38, 31.54], [-2.87, 4.28, 30.74], [-0.98, 2.41, 30.16], [1.43, 2.51, 29.4], [-2.01, 3.44, 28.24], [0.42, 3.83, 27.63], [-7.98, 6.66, 27.06], [-0.33, 1.85, 26.47], [-6.76, 5.68, 37.77], [-9.13, 5.55, 37.03], [-7.22, 3.64, 36.57], [-4.85, 3.76, 35.71], [-8.4, 4.81, 34.74], [-6.0, 4.92, 33.9], [-4.12, 3.03, 33.37], [-1.53, 7.98, 32.53], [-6.71, 5.64, 31.54], [-9.16, 5.54, 30.75], [-7.22, 3.65, 30.24], [-4.76, 3.75, 29.29], [-8.52, 4.81, 28.53], [-6.17, 4.84, 27.63], [-4.04, 3.22, 26.81], [-1.43, 7.88, 26.35]], "relaxed_positions_A": [[-5.0, 3.82, 7.03], [-2.55, 6.16, 7.22], [-3.81, 7.57, 7.97], [-1.22, 4.99, 8.15], [-2.29, 8.47, 8.84], [-4.93, 6.32, 9.09], [-4.91, 8.83, 9.62], [-2.28, 5.88, 9.96], [-1.2, 7.55, 10.56], [-3.84, 5.01, 10.88], [-2.84, 8.31, 11.46], [-0.18, 6.3, 11.88], [-5.21, 3.77, 12.18], [-2.87, 5.73, 12.67], [-3.85, 7.56, 13.19], [-1.17, 5.04, 13.53], [-2.15, 8.25, 14.05], [-4.81, 6.3, 14.59], [-4.81, 8.82, 14.74], [-2.15, 5.73, 15.28], [-1.17, 7.56, 15.8], [-3.85, 5.04, 16.14], [-2.87, 8.25, 16.66], [-0.2, 6.3, 17.2], [-5.22, 3.78, 17.36], [-2.87, 5.73, 17.89], [-3.85, 7.56, 18.41], [-1.17, 5.04, 18.75], [-2.15, 8.25, 19.27], [-4.84, 6.3, 19.78], [-4.82, 8.81, 20.03], [-2.2, 5.78, 20.47], [-1.18, 7.55, 21.03], [-3.82, 5.01, 21.43], [-2.85, 8.27, 21.96], [-0.18, 6.29, 22.21], [-5.18, 3.72, 22.74], [-2.83, 5.76, 23.15], [-3.81, 7.49, 23.73], [-1.72, 4.23, 23.88], [-1.97, 8.1, 24.49], [-4.84, 6.14, 24.85], [-5.0, 8.85, 7.03], [-7.57, 6.16, 7.22], [1.2, 2.53, 7.97], [-6.24, 4.99, 8.15], [2.72, 3.43, 8.84], [0.08, 1.29, 9.09], [0.11, 3.79, 9.62], [-7.29, 5.88, 9.96], [-6.21, 7.55, 10.56], [-8.85, 5.01, 10.88], [2.18, 3.27, 11.46], [-5.2, 6.3, 11.88], [-5.21, 8.81, 12.18], [-7.88, 5.73, 12.67], [1.17, 2.52, 13.19], [-6.18, 5.04, 13.53], [2.87, 3.21, 14.05], [0.2, 1.26, 14.59], [0.2, 3.78, 14.74], [-7.16, 5.73, 15.28], [-6.18, 7.56, 15.8], [-8.86, 5.04, 16.14], [2.15, 3.21, 16.66], [-5.22, 6.3, 17.2], [-5.22, 8.82, 17.36], [-7.88, 5.73, 17.89], [1.17, 2.52, 18.41], [-6.18, 5.04, 18.75], [2.87, 3.21, 19.27], [0.22, 1.24, 19.78], [0.22, 3.78, 19.97], [-7.17, 5.72, 20.55], [-6.17, 7.52, 21.04], [-8.85, 4.98, 21.38], [2.2, 3.2, 21.92], [-5.2, 6.29, 22.39], [-5.19, 8.81, 22.82], [-7.86, 5.74, 23.28], [1.19, 2.48, 23.61], [-6.2, 4.94, 24.01], [2.42, 3.74, 24.49], [-0.68, 2.25, 24.55], [0.01, 3.82, 7.03], [2.46, 6.16, 7.22], [-3.81, 2.53, 7.97], [3.79, 4.99, 8.15], [-2.29, 3.43, 8.84], [0.08, 6.32, 9.09], [-4.91, 3.79, 9.62], [2.74, 5.88, 9.96], [-1.2, 2.52, 10.56], [1.18, 5.01, 10.88], [-2.84, 3.27, 11.46], [-0.18, 1.26, 11.88], [-0.19, 3.77, 12.18], [2.15, 5.73, 12.67], [-3.85, 2.52, 13.19], [3.85, 5.04, 13.53], [-2.15, 3.21, 14.05], [0.2, 6.3, 14.59], [-4.81, 3.78, 14.74], [2.87, 5.73, 15.28], [-1.17, 2.52, 15.8], [1.17, 5.04, 16.14], [-2.87, 3.21, 16.66], [-0.2, 1.26, 17.2], [-0.2, 3.78, 17.36], [2.15, 5.73, 17.89], [-3.85, 2.52, 18.41], [3.85, 5.04, 18.75], [-2.15, 3.21, 19.27], [0.2, 6.29, 19.75], [-4.8, 3.77, 20.03], [2.87, 5.76, 20.52], [-1.13, 2.51, 21.01], [1.17, 5.04, 21.36], [-2.62, 3.42, 22.03], [-0.13, 1.2, 22.34], [-0.13, 3.74, 22.56], [2.09, 5.88, 23.2], [0.57, 6.97, 23.98], [3.85, 5.17, 24.0], [-3.21, 3.28, 24.81], [-0.49, 5.47, 24.8], [-3.15, 1.92, 37.76], [-0.52, 6.83, 37.03], [1.39, 4.91, 36.56], [3.77, 5.04, 35.71], [0.21, 6.09, 34.74], [-2.4, 1.16, 33.89], [-5.53, 9.34, 33.37], [2.08, 4.22, 32.53], [-3.11, 1.88, 31.54], [-0.49, 6.84, 30.65], [1.35, 4.95, 30.18], [3.7, 5.09, 29.4], [0.22, 6.24, 28.29], [2.54, 6.01, 27.48], [-5.22, 9.53, 26.5], [2.5, 3.87, 26.39], [-4.41, 8.22, 37.76], [-6.78, 8.09, 37.03], [-4.87, 6.17, 36.56], [-2.5, 6.3, 35.71], [-6.05, 7.35, 34.74], [-3.65, 7.46, 33.89], [-1.77, 5.57, 33.37], [-4.19, 5.48, 32.53], [-4.36, 8.18, 31.54], [-6.76, 8.08, 30.63], [-4.9, 6.2, 30.16], [-2.5, 6.26, 29.34], [-5.95, 7.3, 28.2], [-3.56, 7.71, 27.52], [-1.85, 5.5, 27.11], [-4.31, 5.65, 26.59], [-0.65, 4.44, 37.76], [-3.02, 4.31, 37.03], [-1.11, 2.39, 36.56], [1.26, 2.52, 35.71], [-2.29, 3.57, 34.74], [0.11, 3.68, 33.89], [-8.04, 6.82, 33.37], [-0.43, 1.7, 32.53], [-0.6, 4.4, 31.54], [-3.04, 4.29, 30.7], [-1.13, 2.43, 30.2], [1.27, 2.54, 29.36], [-2.13, 3.39, 28.27], [0.31, 3.88, 27.58], [-8.08, 6.68, 27.0], [-0.47, 1.88, 26.45], [-6.91, 5.7, 37.76], [-9.29, 5.57, 37.03], [-7.38, 3.65, 36.56], [-5.0, 3.78, 35.71], [-8.56, 4.83, 34.74], [-6.16, 4.94, 33.89], [-4.28, 3.05, 33.37], [-1.69, 8.0, 32.53], [-6.87, 5.66, 31.54], [-9.29, 5.56, 30.72], [-7.38, 3.68, 30.2], [-4.96, 3.78, 29.25], [-8.65, 4.86, 28.5], [-6.39, 4.81, 27.44], [-4.14, 3.19, 26.82], [-1.46, 7.75, 26.32]], "largest_force_eV_per_A": 0.058}, "notes_on_the_results": {"warnings": ["HfO₂'s bare levels, and so the dipole, are those of its partly filled plane, and may be far from a real surface's. So may the line-up, where the crystals hardly bond.", "The joined cell has rearranged, moving an atom of O in HfO₂ by 1.4 Å, and another search could end elsewhere."]}, "run_times": ["structure search with the learned potential PET-MAD and D3 (190 atoms): 427 s on 16 vCPUs (Intel Xeon).", "r²SCAN+rVV10 potentials and edges of a bulk crystal in our DFT code (12 atoms): 10 s on 16 vCPUs (Intel Xeon).", "HSE06 band edges of a bulk crystal in our DFT code (12 atoms): 11 s on 16 vCPUs (AMD EPYC).", "r²SCAN+rVV10 relaxation of a slab in our DFT code, 3 runs (64 to 190 atoms): 280 to 2,505 s each on 16 vCPUs (Intel Xeon).", "r²SCAN+rVV10 single point of a slab in our DFT code (190 atoms): 535 s on 60 vCPUs (Intel Xeon).", "r²SCAN+rVV10 single point of a slab in our DFT code, 2 runs (64 to 126 atoms): 245 to 309 s each on 16 vCPUs (Intel Xeon)."]}